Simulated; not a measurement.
{"formula": "Tc2SbO6", "space_group": "C2/c", "property": "magnetic ground state among collinear orders", "method": {"name": "r²SCAN", "program": "dft", "known_error": "On oxides and halides that come out as metals without a U in our tests, it told rightly whether a magnet has a net moment or is an antiferromagnet in 25 of 44, and gave moments to 32 of 38 that have no magnetic order. Its competing phases and elements may have used any of our builds. Put on one zero, their energies agreed within 0.13 meV per atom in nine of ten, but about one magnetic run in fifty ended in another state."}, "notes": ["The moments are spins alone, and a site's is that within a sphere whose radius is about 0.4 of its atom's shortest bond. That holds only a third to three quarters of a 4d or 5d ion's spin.", "A label such as O2 counts that element's sites, in the structure's order.", "The values with spin–orbit coupling rest on a further run, with no atom moved and the spins started along c. All the others leave it out.", "Without a U, r²SCAN can turn an insulating oxide or halide with moments into a metal.", "r²SCAN can give a metal moments that are too large, or that the real one lacks, and can choose the wrong order."], "caution": "Some of these results are doubtful; see the notes after them.", "values": {"magnetic_order": "antiferromagnetic", "kind_of_order_is_decided_in_this_method": true, "net_moment_μB_per_formula_unit": 0.0, "site_moments_μB": {"Tc": [0.79, -0.79, 0.6, -0.6], "O2": [0.06, -0.06, 0.02, -0.02], "O3": [0.03, -0.03]}, "with_spin_orbit": {"sizes_of_spin_moments_μB": {"Tc": {"from": 0.59, "to": 0.78}}}, "without_it_on_the_same_k_points": {"sizes_of_spin_moments_μB": {"Tc": {"from": 0.59, "to": 0.79}}}, "list_of_orders": [{"order": "the ground state's order (spins opposed in all of the Tc–Tc pairs at 2.52 Å, half at 3.54 Å, half at 3.64 Å, half at 3.79 Å and none at 6.04 Å)", "energy_meV_per_magnetic_atom": -22}, {"order": "spins opposed in all of the Tc–Tc pairs at 2.52 Å, none at 3.54 Å, all at 3.64 Å, none at 3.79 Å and all at 6.04 Å (0.5 μB on Tc)", "energy_meV_per_magnetic_atom": -17.4}, {"order": "spins opposed in all of the Tc–Tc pairs at 2.52 Å, none at 3.54 Å, all at 3.64 Å, none at 3.79 Å and none at 6.04 Å (0.5 μB on Tc)", "energy_meV_per_magnetic_atom": -16.8}, {"order": "spins opposed in all of the Tc–Tc pairs at 2.52 Å, all at 3.54 Å, none at 3.64 Å, all at 3.79 Å and all at 6.04 Å (0.5 μB on Tc)", "energy_meV_per_magnetic_atom": -8.8}, {"order": "parallel spins (0.1 μB on Tc)", "energy_meV_per_magnetic_atom": 0}]}, "structure": {"cell": {"a": 16.215, "b": 4.876, "c": 5.472, "beta": 90.47}, "sites": [["Tc", "8f", 0.1803, 0.2309, 0.3893], ["Sb", "4e", 0, 0.6967, 0.25], ["O", "8f", 0.0689, 0.4128, 0.4236], ["O", "8f", 0.1397, 0.0294, 0.1143], ["O", "8f", 0.2162, 0.4723, 0.6658]], "relaxed_in": "r²SCAN", "starting_structure": "a guess, made by putting other elements into another crystal's structure, and relaxing or resizing it with learned potentials"}, "ground_state": {"method": "r²SCAN", "program": "dft", "energy_above_hull_meV_per_atom": 38}, "notes_on_the_results": {"notes": ["By their coarse meshes of k-points, the list's energies can be several meV off.", "Spins are opposed in all of the Tc–Tc pairs at 2.56 Å and in half at 3.54 Å. The spins form (111) layers 1.3 to 2.3 Å apart, two up and two down. The pairs that O bridges at over 140° are Tc–O–Tc at 3.79 Å (144°), half opposed.", "This is the lowest state found from 12 collinear starts. The list's distances and energies, per Tc, are from rougher runs with fewer k-points, on the structure relaxed from parallel spins. With the two compared states relaxed and with the full k-points, this state lies 34 meV per Tc below parallel spins. The list leaves out further states, from −6.0 up.", "In its magnetic order, a distortion shifts atoms by up to 0.02 Å, which is averaged out in the structure that is given. Before that averaging, half of Tc has 6 O at 1.91 to 2.02 Å and half has 6 O at 1.87 to 2.03 Å."]}}